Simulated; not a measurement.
{"subject": "Diffusion of C along the Σ5 (001) twist boundary of Cu (fcc)", "series": ["Solutes and the host's own atoms diffusing along the Σ5 (001) twist boundary of Cu (fcc), in which the moving element changes", "Diffusion of C along grain boundaries of Cu (fcc), in which the boundary changes", "Diffusion of C along the Σ5 (001) twist boundary of metals, in which the host changes"], "method": "Plane-wave PAW r²SCAN, at a cutoff of 450 eV, with no spin–orbit coupling, zero-point energy, tunnelling or entropy. The periodic cell has 150 sites and one defect, 8.0 Å from its images. Its size is fixed, as are the atoms at its second boundary, 14.6 Å away on one side and 12.8 Å on the other side. The perfect crystal's cell has 108 sites, and meshes that are about as dense. A learned potential proposed the defect's forms and the hops between them, some of several atoms at once, within about 4.5 Å of the boundary. An optimiser of ours then relaxed on r²SCAN's forces the forms that might be lowest, and the forms and saddles of the lowest routes, aiming at 0.03 eV/Å, on 6 k-points and with a Gaussian smearing of 0.25 eV. Those runs had no spin. Hops in which atoms pass from site to site in a ring round the cell were left out. Each relaxed hop was traced from end to end, in steps that move no atom by more than about 1 Å, so a short one may have no points but its ends and its top. No frequencies were calculated. Each energy is a single point on 33 k-points, with a search for lower electronic states, extrapolated from a smearing of 0.15 eV. There the program solves a few k-points and interpolates to the rest, and the search's trials take a coarser mesh. The other methods are such single points on r²SCAN's deciding structures, on 33 k-points, scaled to their own volume of Cu: PBEsol (390 eV, lengths × 0.9964) and RPBE (390 eV, lengths × 1.0269). Lengths, charges and moments are r²SCAN's. A route is a chain of hops that carries C on without end, at least partly along the named direction, and its migration barrier is its highest point over that defect's lowest form. Each activation energy counts from the lowest state in its own cell, so where the boundary binds the mover it can have a higher one than the crystal and still carry more. An activation energy adds the cost of forming that defect from the lowest state of C in the same cell, with the host's atoms taken from or given to the perfect crystal. C was made to travel only as an interstitial.", "known_errors": "In random cases without a gap, a second search, twice as hard and on another potential, changed the easiest direction's value by 0.03 eV on average (2% of the mean value), and by over 0.1 eV in 4 of 32, and the other direction's by 0.02 eV on average (1% of the mean value), and by over 0.1 eV in 3 of 32. In tests, mostly of metals' grain boundaries, a new search in a cell of about twice the area changed the easiest direction's value by 0.15 eV on average (8% of the mean value), and by over 0.1 eV in 7 of 12, and the other direction's by 0.13 eV on average (6% of the mean value), and by over 0.1 eV in 3 of 11. One ordered boundary or interface at 0 K isn't a real one, which is more disordered and has many routes.", "lab_check": "This sort missed its lab check, of activation energies in metals. Differences between guests in one metal were off by 0.41 eV, or 148% of their measured size. Differences between metals' self-diffusion were off by 0.50 eV, or 54% of their measured size. Most guests' measurements are of the triple product, which includes segregation, and were compared with the route's top over the guest in the perfect crystal. The median of three of our higher-energy boundaries stood for a polycrystal. Each was taken in its easiest direction, though a real polycrystal needs the harder ones too.", "clean_boundary": {"method": "r²SCAN", "crystal": "fcc", "sigma": 5, "disorientation_deg": 36.87, "energy_J_m2": 0.824, "excess_volume_A": 0.3, "work_of_separation_J_m2": 2.66, "roomiest_hole_radius_A": 1.87, "roomiest_hole_radius_in_the_bulk_A": 1.79, "repeat_in_coincidence_cells": 1, "found_by": "A search of 11,328 trials on interatomic potentials, ranked by the learned PET-MAD, varied the grains' slide, the boundary's number of atoms and its repeat, at the crystal's composition. r²SCAN relaxed the lowest candidates, and this is the lowest of those that ended soundly, or the simplest that ties with it. Another form lies within 3% of its energy."}, "doubts": ["Some of these results are doubtful; see the notes after them."], "in_the_perfect_crystal": [{"defect": "C on a site", "searched": {"PET-MAD": {"starts": 5, "forms": 1}, "r²SCAN": {"forms": 1}}, "forms": [{"form": "A", "C": {"neighbours_A": {"Cu": [1.89, 1.89, 1.89, 1.89, 2.04]}, "next_atom_beyond_those_A": 2.96, "Voronoi_volume_A3": 9.7, "from_the_nearest_Cu_site_A": 1.55, "Bader_charge_e": -0.89}, "over_the_lowest_form_eV": {"r²SCAN": 0.0}}], "lowest_form_over_the_lowest_state_of_C_here_eV": {"r²SCAN": 1.0, "PBEsol": 1.09, "RPBE": 0.93}}, {"defect": "C as an interstitial", "searched": {"PET-MAD": {"starts": 19, "forms": 1, "paths": 3}, "r²SCAN": {"forms": 1, "paths": 1}}, "forms": [{"form": "A", "C": {"neighbours_A": {"Cu": [1.9, 1.91, 1.91, 1.91, 1.91, 1.91]}, "next_atom_beyond_those_A": 3.13, "Voronoi_volume_A3": 6.9, "Bader_charge_e": -1.01}, "over_the_lowest_form_eV": {"r²SCAN": 0.0}}], "lowest_form_over_the_lowest_state_of_C_here_eV": {"r²SCAN": 0.0, "PBEsol": 0.0, "RPBE": 0.0}, "main_hops": [{"hop": 1, "between_forms": ["A", "A"], "atoms_that_move_A": [["C", 2.53]], "C_at_the_top": {"neighbours_A": {"Cu": [1.78, 1.78, 2.07, 2.07, 2.08, 2.08]}, "next_atom_beyond_those_A": 2.88, "Voronoi_volume_A3": 7.6, "Bader_charge_e": -0.94}, "top_over_its_two_ends_eV": {"r²SCAN": [1.16, 1.16]}, "top_over_the_lowest_form_eV": {"r²SCAN": 1.16}}], "lowest_route_in_any_direction": {"hops_in_a_repeat": 1, "repeat_A": 2.53, "highest_hop": 1, "migration_barrier_eV": {"r²SCAN": 1.16, "PBEsol": 1.2, "RPBE": 1.06}}}], "at_the_boundary": [{"defect": "C on a site", "searched": {"PET-MAD": {"starts": 36, "forms": 20}, "r²SCAN": {"forms": 8}}, "forms": [{"form": "A", "C": {"height_A": 1.81, "neighbours_A": {"Cu": [2.02, 2.02, 2.08, 2.08, 2.1, 2.13, 2.24, 2.41]}, "next_atom_beyond_those_A": 2.74, "Voronoi_volume_A3": 8.0, "from_the_nearest_Cu_site_A": 0.79, "Bader_charge_e": -1.01}, "host_atoms_well_off_their_sites": 2, "over_the_lowest_form_eV": {"r²SCAN": 0.0}}, {"form": "B", "C": {"height_A": 1.79, "neighbours_A": {"Cu": [2.01, 2.02, 2.07, 2.07, 2.1, 2.13, 2.25, 2.42]}, "next_atom_beyond_those_A": 2.76, "Voronoi_volume_A3": 8.0, "from_the_nearest_Cu_site_A": 0.78, "Bader_charge_e": -1.01}, "host_atoms_well_off_their_sites": 2, "over_the_lowest_form_eV": {"r²SCAN": 0.0}}, {"form": "C", "C": {"height_A": 1.8, "neighbours_A": {"Cu": [2.01, 2.02, 2.06, 2.08, 2.1, 2.12, 2.24, 2.43]}, "next_atom_beyond_those_A": 2.78, "Voronoi_volume_A3": 8.0, "from_the_nearest_Cu_site_A": 0.8, "Bader_charge_e": -1.01}, "host_atoms_well_off_their_sites": 2, "over_the_lowest_form_eV": {"r²SCAN": 0.02}}], "lowest_form_over_the_lowest_state_of_C_here_eV": {"r²SCAN": 0.82, "PBEsol": 0.85, "RPBE": 0.71}}, {"defect": "C as an interstitial", "searched": {"PET-MAD": {"starts": 138, "forms": 58, "paths": 822}, "r²SCAN": {"forms": 21, "paths": 9, "further_tops_looked_at": 24}}, "forms": [{"form": "A", "C": {"height_A": 1.78, "neighbours_A": {"Cu": [1.98, 1.99, 2.04, 2.04, 2.18, 2.18, 2.25, 2.26]}, "next_atom_beyond_those_A": 2.89, "Voronoi_volume_A3": 7.8, "Bader_charge_e": -1.04}, "host_atoms_well_off_their_sites": 8, "over_the_lowest_form_eV": {"r²SCAN": 0.0}}, {"form": "B", "C": {"height_A": 1.78, "neighbours_A": {"Cu": [1.98, 1.98, 2.05, 2.05, 2.17, 2.18, 2.25, 2.25]}, "next_atom_beyond_those_A": 2.88, "Voronoi_volume_A3": 7.8, "Bader_charge_e": -1.04}, "host_atoms_well_off_their_sites": 8, "over_the_lowest_form_eV": {"r²SCAN": 0.01}}, {"form": "C", "C": {"height_A": 0.02, "neighbours_A": {"Cu": [1.98, 1.99, 2.05, 2.05, 2.16, 2.18, 2.24, 2.26]}, "next_atom_beyond_those_A": 2.87, "Voronoi_volume_A3": 7.8, "Bader_charge_e": -1.04}, "over_the_lowest_form_eV": {"r²SCAN": 0.01}}, {"form": "D", "C": {"height_A": 1.78, "neighbours_A": {"Cu": [1.98, 1.98, 2.04, 2.04, 2.18, 2.18, 2.25, 2.26]}, "next_atom_beyond_those_A": 2.89, "Voronoi_volume_A3": 7.8, "Bader_charge_e": -1.04}, "host_atoms_well_off_their_sites": 8, "over_the_lowest_form_eV": {"r²SCAN": 0.01}}, {"form": "E", "C": {"height_A": 1.78, "neighbours_A": {"Cu": [1.98, 1.98, 2.04, 2.05, 2.18, 2.18, 2.25, 2.26]}, "next_atom_beyond_those_A": 2.88, "Voronoi_volume_A3": 7.8, "Bader_charge_e": -1.04}, "host_atoms_well_off_their_sites": 8, "over_the_lowest_form_eV": {"r²SCAN": 0.02}}, {"form": "F", "C": {"height_A": 0.01, "neighbours_A": {"Cu": [1.99, 1.99, 2.04, 2.04, 2.18, 2.18, 2.24, 2.26]}, "next_atom_beyond_those_A": 2.88, "Voronoi_volume_A3": 7.8, "Bader_charge_e": -1.04}, "over_the_lowest_form_eV": {"r²SCAN": 0.02}}, {"form": "G", "C": {"height_A": 0.01, "neighbours_A": {"Cu": [1.98, 1.98, 2.04, 2.04, 2.18, 2.18, 2.25, 2.26]}, "next_atom_beyond_those_A": 2.89, "Voronoi_volume_A3": 7.8, "Bader_charge_e": -1.04}, "over_the_lowest_form_eV": {"r²SCAN": 0.03}}, {"form": "H", "C": {"height_A": 0.36, "neighbours_A": {"Cu": [1.97, 1.97, 1.97, 1.98, 2.03, 2.05]}, "next_atom_beyond_those_A": 2.47, "Voronoi_volume_A3": 8.0, "Bader_charge_e": -0.99}, "host_atoms_well_off_their_sites": 4, "over_the_lowest_form_eV": {"r²SCAN": 0.19}}, {"form": "I", "C": {"height_A": 2.15, "neighbours_A": {"Cu": [1.96, 1.97, 1.97, 1.98, 2.03, 2.06]}, "next_atom_beyond_those_A": 2.44, "Voronoi_volume_A3": 7.9, "Bader_charge_e": -0.99}, "host_atoms_well_off_their_sites": 4, "over_the_lowest_form_eV": {"r²SCAN": 0.19}}, {"form": "J", "C": {"height_A": 2.15, "neighbours_A": {"Cu": [1.96, 1.97, 1.97, 1.98, 2.03, 2.05]}, "next_atom_beyond_those_A": 2.47, "Voronoi_volume_A3": 8.0, "Bader_charge_e": -0.99}, "host_atoms_well_off_their_sites": 4, "over_the_lowest_form_eV": {"r²SCAN": 0.2}}, {"form": "K", "C": {"height_A": 0.37, "neighbours_A": {"Cu": [1.96, 1.97, 1.97, 1.98, 2.03, 2.06]}, "next_atom_beyond_those_A": 2.44, "Voronoi_volume_A3": 8.0, "Bader_charge_e": -0.99}, "host_atoms_well_off_their_sites": 4, "over_the_lowest_form_eV": {"r²SCAN": 0.2}}], "lowest_form_over_the_lowest_state_of_C_here_eV": {"r²SCAN": 0.0, "PBEsol": 0.0, "RPBE": 0.0}, "main_hops": [{"hop": 1, "between_forms": ["H", "C"], "atoms_that_move_A": [["Cu", 1.24], ["Cu", 1.22], ["Cu", 1.0], ["Cu", 0.99]], "Cu_at_the_top": {"height_A": 0.81, "neighbours_A": {"Cu": [2.38, 2.38, 2.41, 2.43, 2.47, 2.5, 2.57, 2.73, 2.87, 2.88, 2.9]}, "next_atom_beyond_those_A": 3.26, "Voronoi_volume_A3": 12.5, "Bader_charge_e": -0.0}, "top_over_its_two_ends_eV": {"r²SCAN": [0.24, 0.41]}, "top_over_the_lowest_form_eV": {"r²SCAN": 0.42}}, {"hop": 2, "between_forms": ["I", "H"], "atoms_that_move_A": [["C", 3.46]], "C_at_the_top": {"height_A": 0.89, "neighbours_A": {"Cu": [1.97, 1.99, 1.99, 2.01, 2.02, 2.24, 2.31]}, "next_atom_beyond_those_A": 2.94, "Voronoi_volume_A3": 8.3, "Bader_charge_e": -0.95}, "top_over_its_two_ends_eV": {"r²SCAN": [0.29, 0.3]}, "top_over_the_lowest_form_eV": {"r²SCAN": 0.49}}, {"hop": 3, "between_forms": ["K", "J"], "atoms_that_move_A": [["C", 3.45]], "C_at_the_top": {"height_A": 0.93, "neighbours_A": {"Cu": [1.96, 1.99, 2.0, 2.01, 2.03, 2.21, 2.35]}, "next_atom_beyond_those_A": 2.9, "Voronoi_volume_A3": 8.3, "Bader_charge_e": -0.95}, "top_over_its_two_ends_eV": {"r²SCAN": [0.29, 0.3]}, "top_over_the_lowest_form_eV": {"r²SCAN": 0.5}}, {"hop": 4, "between_forms": ["E", "G"], "atoms_that_move_A": [["C", 2.48], ["Cu", 1.29], ["Cu", 1.29], ["Cu", 1.2], ["Cu", 1.19], ["Cu", 1.07], ["Cu", 1.07], ["Cu", 0.91], ["Cu", 0.9]], "C_at_the_top": {"height_A": 1.39, "neighbours_A": {"Cu": [1.96, 1.96, 1.97, 2.05, 2.06, 2.2, 2.37]}, "next_atom_beyond_those_A": 2.57, "Voronoi_volume_A3": 8.0, "Bader_charge_e": -0.99}, "top": "A saddle that converged only to 0.18 eV/Å.", "top_over_its_two_ends_eV": {"r²SCAN": [0.55, 0.54]}, "top_over_the_lowest_form_eV": {"r²SCAN": 0.56}}, {"hop": 5, "between_forms": ["E", "C"], "atoms_that_move_A": [["C", 2.4], ["Cu", 1.21], ["Cu", 1.19], ["Cu", 1.1], ["Cu", 1.08], ["Cu", 1.08], ["Cu", 1.06], ["Cu", 1.05], ["Cu", 1.03]], "C_at_the_top": {"height_A": 1.03, "neighbours_A": {"Cu": [1.93, 1.95, 2.0, 2.01, 2.09]}, "next_atom_beyond_those_A": 2.32, "Voronoi_volume_A3": 8.6, "Bader_charge_e": -0.93}, "top_over_its_two_ends_eV": {"r²SCAN": [0.67, 0.68]}, "top_over_the_lowest_form_eV": {"r²SCAN": 0.69}}, {"hop": 6, "between_forms": ["G", "J"], "atoms_that_move_A": [["C", 2.66], ["Cu", 1.34], ["Cu", 1.24], ["Cu", 1.15], ["Cu", 1.06]], "C_at_the_top": {"height_A": 1.08, "neighbours_A": {"Cu": [1.93, 1.94, 2.0, 2.0, 2.09, 2.26]}, "next_atom_beyond_those_A": 2.61, "Voronoi_volume_A3": 8.6, "Bader_charge_e": -0.93}, "top_over_its_two_ends_eV": {"r²SCAN": [0.67, 0.5]}, "top_over_the_lowest_form_eV": {"r²SCAN": 0.69}}, {"hop": 7, "between_forms": ["D", "E"], "atoms_that_move_A": [["C", 3.03]], "C_at_the_top": {"height_A": 2.81, "neighbours_A": {"Cu": [1.93, 1.95, 1.99, 2.01, 2.08]}, "next_atom_beyond_those_A": 2.33, "Voronoi_volume_A3": 8.6, "Bader_charge_e": -0.93}, "top_over_its_two_ends_eV": {"r²SCAN": [0.69, 0.68]}, "top_over_the_lowest_form_eV": {"r²SCAN": 0.7}}], "lowest_route_along_[310]": {"highest_hop": 7, "migration_barrier_eV": {"r²SCAN": 0.7, "PBEsol": 0.75, "RPBE": 0.6}}, "lowest_route_along_[-130]": {"hops_in_a_repeat": 5, "repeat_A": {"[310]": 0.0, "[-130]": 5.65}, "highest_hop": 6, "migration_barrier_eV": {"r²SCAN": 0.69, "PBEsol": 0.74, "RPBE": 0.6}}}], "result": {"in the perfect crystal": {"carried_in_r²SCAN_by": "C as an interstitial", "activation_energy_eV": {"r²SCAN": 1.16, "PBEsol": 1.2, "RPBE": 1.06}}, "along [310]": {"carried_in_r²SCAN_by": "C as an interstitial", "activation_energy_eV": {"r²SCAN": 0.7, "PBEsol": 0.75, "RPBE": 0.6}}, "along [-130]": {"carried_in_r²SCAN_by": "C as an interstitial", "activation_energy_eV": {"r²SCAN": 0.69, "PBEsol": 0.74, "RPBE": 0.6}}, "segregation_energy_eV_negative_if_bound": {"r²SCAN": -0.87, "PBEsol": -0.91, "RPBE": -0.6}, "easiest_top_over_the_lowest_state_in_the_perfect_crystal_eV": {"r²SCAN": -0.18, "PBEsol": -0.17, "RPBE": -0.01}, "easiest_direction_less_the_perfect_crystal_eV": {"r²SCAN": -0.47, "PBEsol": -0.46, "RPBE": -0.46}, "agreement": "The methods agree on the sign. In r²SCAN, PBEsol and RPBE the activation energy is lower along the boundary. They span 0.01 eV, or 2% of the largest.", "with_the_segregation_energy_counted": {"about": "That difference plus the segregation energy is the change in the activation energy of the flux of C, while it's dilute and in equilibrium with the perfect crystal. A strongly bound one soon fills its sites, and then gains less.", "easiest_direction_less_the_perfect_crystal_eV": {"r²SCAN": -1.34, "PBEsol": -1.37, "RPBE": -1.06}, "agreement": "The methods agree on the sign. In r²SCAN, PBEsol and RPBE that flux has a lower activation energy along the boundary. They span 0.31 eV, or 23% of the largest."}, "log10_rates": {"about": "The common logarithm of (kT/h) exp(−E/kT), per second, with that activation energy as E. The prefactor is assumed, and entropies and correlation are left out, so it may be off by a few powers of ten.", "at_100_C": {"easiest direction": {"r²SCAN": 3.6, "PBEsol": 2.9, "RPBE": 4.8, "spread": 1.9}, "perfect crystal": {"r²SCAN": -2.8, "PBEsol": -3.3, "RPBE": -1.4, "spread": 1.9}}, "at_400_C": {"easiest direction": {"r²SCAN": 8.0, "PBEsol": 7.6, "RPBE": 8.7, "spread": 1.1}, "perfect crystal": {"r²SCAN": 4.5, "PBEsol": 4.2, "RPBE": 5.2, "spread": 1.0}}}}, "structures": {"of": "C as an interstitial, at the boundary, relaxed in r²SCAN", "cell_A": [[5.6536, 5.6536, 0.0], [-5.6536, 5.6536, 0.0], [-2.8221, -0.5261, 27.4167]], "boundary_at_z_A": 13.71, "symbols": "Cu Cu Cu Cu Cu Cu Cu Cu Cu Cu Cu Cu Cu Cu Cu Cu Cu Cu Cu Cu Cu Cu Cu Cu Cu Cu Cu Cu Cu Cu Cu Cu Cu Cu Cu Cu Cu Cu Cu Cu Cu Cu Cu Cu Cu Cu Cu Cu Cu Cu Cu Cu Cu Cu Cu Cu Cu Cu Cu Cu Cu Cu Cu Cu Cu Cu Cu Cu Cu Cu Cu Cu Cu Cu Cu Cu Cu Cu Cu Cu Cu Cu Cu Cu Cu Cu Cu Cu Cu Cu Cu Cu Cu Cu Cu Cu Cu Cu Cu Cu Cu Cu Cu Cu Cu Cu Cu Cu Cu Cu Cu Cu Cu Cu Cu Cu Cu Cu Cu Cu Cu Cu Cu Cu Cu Cu Cu Cu Cu Cu Cu Cu Cu Cu Cu Cu Cu Cu Cu Cu Cu Cu Cu Cu Cu Cu Cu Cu Cu Cu C", "lowest_form_A": [[1.96, 0.35, 0.18], [5.44, 4.82, 0.18], [0.78, 2.52, 0.18], [4.26, 1.34, 0.19], [-1.39, 2.63, 25.44], [-0.22, 4.8, 25.44], [0.78, 1.45, 25.44], [1.96, 3.62, 25.45], [-2.54, 0.31, 25.66], [0.28, 3.14, 27.38], [1.96, 6.0, 0.18], [5.44, 10.48, 0.18], [0.78, 8.18, 0.18], [4.26, 7.0, 0.19], [-1.39, 8.29, 25.44], [-0.22, 10.46, 25.44], [0.78, 7.11, 25.44], [1.96, 9.28, 25.45], [-2.54, 5.96, 25.66], [0.28, 8.8, 27.38], [1.45, 4.22, 1.91], [2.57, 1.99, 1.92], [3.68, 5.33, 1.92], [4.8, 3.1, 1.92], [0.3, 0.83, 1.98], [-0.25, 4.77, 3.72], [4.26, 1.38, 3.72], [0.88, 2.52, 3.72], [2.02, 0.25, 3.72], [3.14, 3.64, 3.73], [0.33, 0.81, 5.5], [2.59, 1.93, 5.52], [4.85, 3.06, 5.51], [1.46, 4.19, 5.51], [3.72, 5.33, 5.51], [4.31, 1.35, 7.29], [2.04, 0.21, 7.29], [0.9, 2.48, 7.29], [3.17, 3.62, 7.3], [-0.23, 4.75, 7.28], [2.61, 1.89, 9.03], [3.77, 5.31, 9.07], [1.46, 4.18, 9.06], [-0.77, 3.06, 9.08], [0.36, 0.77, 9.11], [-0.23, 4.77, 11.04], [3.22, 3.54, 10.76], [0.92, 2.41, 10.85], [2.16, 0.21, 10.89], [4.31, 1.37, 10.8], [1.25, 5.51, 13.1], [0.12, 3.22, 13.02], [-0.87, 0.92, 13.04], [3.55, 4.43, 12.96], [2.48, 2.06, 12.82], [-0.4, 4.9, 14.83], [0.78, 1.52, 14.78], [1.9, 3.76, 14.8], [3.0, 0.41, 14.76], [-1.52, 2.65, 14.75], [1.34, -0.2, 16.56], [0.2, 3.19, 16.57], [-0.92, 0.94, 16.56], [3.6, 4.33, 16.57], [2.47, 2.07, 16.58], [3.05, 0.36, 18.35], [0.78, 1.49, 18.35], [1.91, 3.75, 18.35], [-1.47, 2.62, 18.35], [-0.34, 4.88, 18.34], [2.5, 2.04, 20.13], [-2.02, 4.3, 20.13], [1.37, -0.22, 20.13], [-0.89, 0.91, 20.13], [0.24, 3.17, 20.14], [3.08, 0.33, 21.91], [1.96, 3.72, 21.92], [0.82, 1.45, 21.92], [-1.45, 2.59, 21.92], [-0.31, 4.86, 21.92], [0.27, 3.14, 23.65], [-0.89, 0.87, 23.71], [-2.0, 4.3, 23.72], [1.42, -0.24, 23.71], [2.54, 1.99, 23.71], [1.45, 9.87, 1.91], [2.57, 7.64, 1.92], [3.68, 10.98, 1.92], [4.8, 8.76, 1.92], [0.3, 6.48, 1.98], [-0.26, 10.42, 3.72], [4.26, 7.04, 3.72], [0.88, 8.18, 3.72], [2.02, 5.9, 3.72], [3.14, 9.3, 3.72], [0.33, 6.46, 5.49], [2.59, 7.59, 5.51], [4.84, 8.72, 5.51], [1.46, 9.85, 5.5], [3.72, 10.98, 5.51], [4.3, 7.01, 7.3], [2.03, 5.88, 7.29], [0.9, 8.14, 7.29], [3.16, 9.27, 7.3], [-0.22, 10.41, 7.28], [2.58, 7.55, 9.06], [3.77, 10.93, 9.09], [1.46, 9.84, 9.12], [-0.74, 8.72, 9.08], [0.36, 6.41, 9.1], [-0.21, 10.46, 11.05], [3.13, 9.22, 10.83], [0.92, 8.06, 10.88], [2.14, 5.82, 10.9], [4.27, 7.06, 10.82], [1.28, 11.08, 13.03], [0.13, 8.87, 12.98], [-0.91, 6.6, 13.06], [3.58, 10.1, 12.98], [2.52, 7.74, 12.82], [-0.39, 10.53, 14.8], [0.78, 7.2, 14.78], [1.91, 9.41, 14.74], [3.02, 6.06, 14.78], [-1.53, 8.3, 14.76], [1.34, 5.47, 16.56], [0.21, 8.85, 16.57], [-0.93, 6.6, 16.56], [3.58, 9.98, 16.56], [2.48, 7.73, 16.57], [3.05, 6.01, 18.34], [0.79, 7.14, 18.35], [1.91, 9.4, 18.36], [-1.47, 8.28, 18.35], [-0.34, 10.54, 18.34], [2.5, 7.69, 20.13], [-2.02, 9.96, 20.13], [1.37, 5.43, 20.13], [-0.89, 6.56, 20.13], [0.23, 8.83, 20.14], [3.08, 5.98, 21.91], [1.96, 9.38, 21.92], [0.82, 7.11, 21.92], [-1.45, 8.25, 21.92], [-0.32, 10.52, 21.92], [0.27, 8.8, 23.65], [-0.89, 6.53, 23.71], [-2.0, 9.95, 23.72], [1.42, 5.42, 23.71], [2.54, 7.64, 23.71], [1.68, 3.96, 11.93]], "top_of_the_easiest_route_A": [[1.96, 0.35, 0.18], [5.44, 4.82, 0.18], [0.78, 2.52, 0.18], [4.26, 1.34, 0.19], [-1.39, 2.63, 25.44], [-0.22, 4.8, 25.44], [0.78, 1.45, 25.44], [1.96, 3.62, 25.45], [-2.54, 0.31, 25.66], [0.28, 3.14, 27.38], [1.96, 6.0, 0.18], [5.44, 10.48, 0.18], [0.78, 8.18, 0.18], [4.26, 7.0, 0.19], [-1.39, 8.29, 25.44], [-0.22, 10.46, 25.44], [0.78, 7.11, 25.44], [1.96, 9.28, 25.45], [-2.54, 5.96, 25.66], [0.28, 8.8, 27.38], [1.43, 4.23, 1.92], [2.54, 2.01, 1.92], [3.66, 5.35, 1.92], [4.77, 3.12, 1.92], [0.28, 0.85, 1.98], [-0.3, 4.8, 3.72], [4.22, 1.42, 3.72], [0.83, 2.56, 3.72], [1.97, 0.29, 3.72], [3.09, 3.68, 3.73], [0.26, 0.86, 5.5], [2.52, 1.99, 5.51], [4.78, 3.12, 5.51], [1.39, 4.26, 5.51], [3.65, 5.38, 5.51], [4.21, 1.43, 7.3], [1.95, 0.3, 7.3], [0.81, 2.56, 7.29], [3.08, 3.69, 7.3], [-0.31, 4.82, 7.3], [2.5, 2.01, 9.08], [3.62, 5.39, 9.09], [1.38, 4.26, 9.08], [-0.89, 3.12, 9.09], [0.24, 0.87, 9.08], [-0.3, 4.83, 10.84], [3.01, 3.69, 10.91], [0.81, 2.55, 10.9], [1.93, 0.32, 10.86], [4.19, 1.47, 10.86], [1.24, 4.31, 12.8], [-0.9, 3.13, 12.58], [0.16, 0.82, 12.64], [3.61, 5.35, 12.61], [2.52, 1.93, 12.72], [-0.52, 5.01, 14.57], [0.9, 1.74, 14.72], [2.83, 3.7, 14.47], [2.77, 0.21, 14.69], [-1.43, 2.62, 14.82], [1.35, -0.29, 16.55], [0.26, 3.16, 16.58], [-0.77, 0.89, 16.56], [3.82, 4.28, 16.58], [2.65, 2.0, 16.52], [3.11, 0.3, 18.35], [0.88, 1.44, 18.34], [2.03, 3.68, 18.33], [-1.39, 2.56, 18.36], [-0.24, 4.8, 18.37], [2.57, 1.99, 20.13], [-1.97, 4.26, 20.13], [1.43, -0.27, 20.14], [-0.83, 0.86, 20.13], [0.31, 3.12, 20.14], [3.12, 0.3, 21.91], [2.0, 3.69, 21.92], [0.86, 1.42, 21.92], [-1.41, 2.56, 21.91], [-0.27, 4.82, 21.91], [0.29, 3.12, 23.65], [-0.86, 0.86, 23.71], [-1.98, 4.28, 23.71], [1.45, -0.26, 23.71], [2.56, 1.97, 23.72], [1.43, 9.89, 1.92], [2.54, 7.66, 1.92], [3.66, 11.0, 1.92], [4.77, 8.78, 1.92], [0.28, 6.5, 1.98], [-0.3, 10.46, 3.72], [4.22, 7.08, 3.72], [0.83, 8.21, 3.72], [1.97, 5.94, 3.72], [3.09, 9.34, 3.73], [0.26, 6.51, 5.5], [2.52, 7.64, 5.51], [4.78, 8.78, 5.51], [1.39, 9.91, 5.51], [3.65, 11.03, 5.51], [4.2, 7.08, 7.29], [1.94, 5.95, 7.29], [0.81, 8.22, 7.29], [3.08, 9.34, 7.3], [-0.32, 10.48, 7.3], [2.5, 7.64, 9.08], [3.64, 11.05, 9.09], [1.38, 9.91, 9.07], [-0.9, 8.79, 9.08], [0.25, 6.54, 9.09], [-0.33, 10.48, 10.82], [3.05, 9.33, 10.86], [0.83, 8.24, 10.9], [1.91, 5.97, 10.92], [4.16, 7.08, 10.88], [1.39, 9.99, 12.64], [-0.86, 8.88, 12.64], [0.17, 6.59, 12.63], [3.68, 11.01, 12.57], [2.51, 7.66, 12.83], [-0.25, 10.44, 14.58], [1.06, 7.04, 14.8], [2.0, 9.25, 14.81], [3.27, 6.09, 14.82], [-1.23, 7.61, 14.58], [1.49, 5.24, 16.39], [0.28, 8.72, 16.51], [-0.78, 6.44, 16.61], [3.63, 9.95, 16.58], [2.58, 7.63, 16.63], [3.14, 5.92, 18.33], [0.88, 7.04, 18.33], [1.97, 9.34, 18.35], [-1.37, 8.2, 18.35], [-0.25, 10.47, 18.38], [2.56, 7.64, 20.12], [-1.95, 9.9, 20.14], [1.44, 5.37, 20.13], [-0.82, 6.51, 20.13], [0.31, 8.76, 20.14], [3.12, 5.95, 21.91], [2.0, 9.34, 21.92], [0.86, 7.07, 21.92], [-1.4, 8.21, 21.92], [-0.27, 10.48, 21.92], [0.29, 8.78, 23.65], [-0.86, 6.51, 23.71], [-1.98, 9.94, 23.71], [1.45, 5.4, 23.72], [2.56, 7.62, 23.71], [0.92, 3.75, 14.79]]}, "notes_on_the_results": {"doubts": ["For C as an interstitial, at the boundary: its highest hop along [-130] moves 5 atoms at once, by 7.5 Å in all, in a cell only 8.0 Å wide, so its barrier may depend on that width."]}, "run_times": ["search for forms and paths on the learned potential PET-MAD, 14 runs (108 to 151 atoms): 2 to 1,417 s each on 8 vCPUs (AMD EPYC).", "search for forms and paths on the learned potential PET-MAD (151 atoms): 5,289 s on 16 vCPUs (AMD EPYC).", "force constants on the learned potential PET-MAD, from which DFT's optimiser starts, 27 runs (150 to 151 atoms): 42 to 166 s each on 8 vCPUs (AMD EPYC, Intel Xeon).", "r²SCAN relaxations of forms, paths and saddles in the DFT code, 6 runs (150 to 151 atoms): 357 to 1,251 s each on 16 vCPUs (AMD EPYC 9755, Intel Xeon, Intel Xeon 6975P-C).", "r²SCAN relaxations of forms, paths and saddles in the DFT code, 27 runs (150 to 151 atoms): 11 to 64 s each on one H100.", "r²SCAN single point, with a search for lower electronic states, in the DFT code, 24 runs (108 to 151 atoms): 36 to 70 s each on one H100.", "PBEsol stresses of the perfect crystal, for its lattice, in the DFT code (1 atoms): 4 s on 16 vCPUs (AMD EPYC).", "PBEsol single point, with a search for lower electronic states, in the DFT code, 7 runs (150 to 151 atoms): 27 to 36 s each on one H100.", "RPBE stresses of the perfect crystal, for its lattice, in the DFT code (1 atoms): 5 s on 16 vCPUs (AMD EPYC).", "RPBE single point, with a search for lower electronic states, in the DFT code, 7 runs (150 to 151 atoms): 28 to 35 s each on one H100.", "r²SCAN single point, with a search for lower electronic states, in the DFT code (150 atoms): 59 s on one H200.", "PBEsol single point, with a search for lower electronic states, in the DFT code (150 atoms): 610 s on 16 vCPUs (AMD EPYC).", "RPBE single point, with a search for lower electronic states, in the DFT code (150 atoms): 970 s on 16 vCPUs (AMD EPYC 9755).", "r²SCAN relaxations of forms, paths and saddles in the DFT code, 3 runs (108 to 109 atoms): 204 to 756 s each on 8 vCPUs (AMD EPYC, Intel Xeon).", "PBEsol single point, with a search for lower electronic states, in the DFT code, 4 runs (108 to 109 atoms): 364 to 705 s each on 8 vCPUs (AMD EPYC, AMD EPYC 9755, Intel Xeon).", "RPBE single point, with a search for lower electronic states, in the DFT code, 4 runs (108 to 109 atoms): 389 to 786 s each on 8 vCPUs (AMD EPYC, AMD EPYC 9755).", "r²SCAN single point, with a search for lower electronic states, in the DFT code (108 atoms): 371 s on 16 vCPUs (AMD EPYC)."]}